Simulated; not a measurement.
{"property": "wetting of a surface by a metal: the energies of its first pseudomorphic layers", "metal": "V", "substrate": "Nb(100)", "series": ["Whole layers on Nb(100), by the metal", "Whole layers of V, by the substrate"], "slab": "The slab was cut from the bulk crystal, and its lowest 2 atoms are held. Its cell has 10 atoms.", "method": "Plane-wave PAW DFT, with a dipole correction, a 15×15 k-mesh and 0.15 eV of Gaussian smearing, from which the energies are extrapolated to none. r²SCAN+rVV10 (cutoff 450 eV) chose the structures. PBEsol (420 eV), rev-vdW-DF2 (420 eV) and RPBE (420 eV) relaxed those again wherever they give a value, with no wider search. Each of these has its own lattice constant. In the DFT code each final energy had a search for lower electronic states with collinear spins, which doesn't try every magnetic order. There is no spin–orbit, zero-point or thermal term, and no vibrations were calculated. The free atom is in each method's lowest state, which needn't be the real atom's.", "search": "Each layer has one atom in the face's smallest cell. It was relaxed from each deep hollow of the best stack so far. Each method then relaxed the best again from a shifted start with no symmetry, while the other places may be saddles. The buried layer began as the first, with its atom and the substrate's top one swapped. The face's smallest cell allows nothing with a longer period, such as a slightly denser or looser layer, a dislocation, a ripple, or an alloy or antiferromagnetic order within a layer, any of which could lie lower. The clean face is unreconstructed too, which favours wetting where the real one reconstructs.", "definitions": "A layer's energy is the best stack's with it less the best without it, for each atom, over the unstrained bulk metal. If the first is negative, a whole layer is lower than large islands on this bare surface, so the metal wets it in equilibrium. If it's positive, this pseudomorphic layer alone doesn't wet.", "known_errors": "This method missed our own mark against measurements. In r²SCAN+rVV10 the first layer's sign gave the observed growth in 29 of 35 pairs, and wrongly said 'wets' in 1 and 'does not wet' in 5, while guessing that metals alone are wetted gets 29. Most of the latter misses are cobalt's. Real growth needn't be in equilibrium, and no nitride or carbide was among those pairs. On twelve of their own faces, metals' layers, which should be zero, were within 0.04 eV of it (about 1% of their cohesive energies). The smallest cell can hold a layer that isn't stable. Growing a stack layer by layer can miss a lower one. ", "doubts": ["Some of these results are doubtful; see the notes after them."], "layers'_energies_over_the_bulk_metal_eV": {"layer 1": {"r²SCAN+rVV10": 0.06, "PBEsol": 0.17, "rev-vdW-DF2": 0.17, "RPBE": 0.15}, "layer 2": {"r²SCAN+rVV10": 0.06, "PBEsol": 0.22, "rev-vdW-DF2": 0.2, "RPBE": 0.16}, "layer 3": {"r²SCAN+rVV10": 0.13, "PBEsol": 0.1, "rev-vdW-DF2": 0.09, "RPBE": 0.1}}, "agreement_on_the_sign": {"layer 1": "all 4 methods agree", "layer 2": "all 4 methods agree", "layer 3": "all 4 methods agree"}, "first_layer's_change_of_the_surface_energy_J_per_m2": {"r²SCAN+rVV10": 0.09, "PBEsol": 0.25, "rev-vdW-DF2": 0.25, "RPBE": 0.21}, "first_layer's_binding_against_free_atoms_eV": {"r²SCAN+rVV10": 4.85, "PBEsol": 5.8, "rev-vdW-DF2": 5.4, "RPBE": 4.69}, "first_layer_buried_under_the_substrate's_top_layer_over_lying_on_it_eV": {"r²SCAN+rVV10": 0.01, "PBEsol": -0.09, "rev-vdW-DF2": -0.1, "RPBE": -0.07}, "free_atom's_unpaired_electrons": {"r²SCAN+rVV10": 5.0, "PBEsol": 5.0, "rev-vdW-DF2": 5.0, "RPBE": 5.0}, "bulk_metal_cohesive_energy_eV": {"r²SCAN+rVV10": 4.91, "PBEsol": 5.97, "rev-vdW-DF2": 5.56, "RPBE": 4.83}, "in_r²SCAN+rVV10": {"surface_cell_ang": [[3.294, 0.0], [0.0, 3.294]], "bulk_metal": "bcc, with a = 2.975 Å", "principal_strains_of_the_layers_percent": {"against its own bcc (100)": [10.7, 10.7]}, "clean_slab": {"work_function_eV": 3.65}, "with 1 layer": {"neighbours_beneath_from_the_first_layer_up": ["4 Nb at 2.70 Å and 1 Nb at 3.04 Å, and straight above Nb at a depth of 3.04 Å"], "bader_charges_from_the_first_layer_up_e": [0.04], "Hirshfeld_moments_from_the_first_layer_up_muB": [2.25], "top_layer's_d_band_centre_within_-10_to_8_eV_of_the_Fermi_level_eV": 1.05, "work_function_eV": 3.5, "atoms_ang": ["Nb 0.000 0.000 2.000", "Nb 1.647 1.647 3.647", "Nb 0.000 0.000 5.244", "Nb 1.646 1.646 6.949", "Nb 0.000 0.000 8.576", "Nb 1.646 1.646 10.219", "Nb 0.000 0.000 11.884", "Nb 1.646 1.646 13.520", "Nb 0.000 0.000 15.148", "Nb 1.646 1.646 16.824", "V 3.293 3.293 18.192"]}, "with 2 layers": {"neighbours_beneath_from_the_first_layer_up": ["4 Nb at 2.79 Å and 1 Nb at 3.19 Å, and straight above Nb at a depth of 3.19 Å", "4 V at 2.61 Å and 1 Nb at 2.72 Å, and straight above Nb at a depth of 2.72 Å"], "bader_charges_from_the_first_layer_up_e": [0.11, -0.11], "Hirshfeld_moments_from_the_first_layer_up_muB": [1.48, -2.12], "top_layer's_d_band_centre_within_-10_to_8_eV_of_the_Fermi_level_eV": 0.98, "work_function_eV": 3.82, "atoms_ang": ["Nb 0.000 0.000 2.000", "Nb 1.647 1.647 3.647", "Nb 0.000 0.000 5.244", "Nb 1.648 1.648 6.949", "Nb 0.002 0.002 8.577", "Nb 1.651 1.651 10.220", "Nb 0.007 0.007 11.883", "Nb 1.656 1.656 13.538", "Nb 0.010 0.010 15.164", "Nb 1.657 1.657 16.816", "V 3.304 3.304 18.355", "V 4.951 4.951 19.539"]}, "with 3 layers": {"neighbours_beneath_from_the_first_layer_up": ["4 Nb at 2.77 Å and 1 Nb at 3.13 Å, and straight above Nb at a depth of 3.13 Å", "4 V at 2.70 Å and 1 Nb at 2.86 Å, and straight above Nb at a depth of 2.86 Å", "1 V at 2.53 Å and 4 V at 2.60 Å, and straight above V at a depth of 2.53 Å"], "bader_charges_from_the_first_layer_up_e": [0.22, 0.12, -0.19], "Hirshfeld_moments_from_the_first_layer_up_muB": [-0.04, -1.31, 2.18], "top_layer's_d_band_centre_within_-10_to_8_eV_of_the_Fermi_level_eV": 0.97, "work_function_eV": 3.74, "atoms_ang": ["Nb 0.000 0.000 2.000", "Nb 1.647 1.647 3.647", "Nb 0.000 0.000 5.245", "Nb 1.645 1.645 6.949", "Nb -0.006 -0.006 8.576", "Nb 1.636 1.636 10.221", "Nb -0.017 -0.017 11.882", "Nb 1.624 1.624 13.526", "Nb -0.027 -0.027 15.172", "Nb 1.618 1.618 16.807", "V 3.264 3.264 18.303", "V 4.910 4.910 19.670", "V 6.557 6.557 20.835"]}, "with the buried layer": {"top_atoms_ang": ["Nb 1.645 1.645 13.491", "Nb -0.002 -0.002 15.170", "V 1.644 1.644 16.732", "Nb 3.290 3.290 18.036"]}}, "notes_on_the_results": {"doubts": ["The program questioned the state or energy of the free atom in PBEsol (fractionally_occupied_shell) and the free atom in rev-vdW-DF2 (fractionally_occupied_shell)."]}, "run_times": ["r²SCAN+rVV10 relaxation of a bulk metal in the DFT code, 2 runs (1 atoms): 10 s each on 8 vCPUs (AMD EPYC).", "r²SCAN+rVV10 relaxation of a clean slab (10 atoms): 132 s on 16 vCPUs (AMD EPYC).", "r²SCAN+rVV10 relaxation of whole layers, with the search for lower states, in the DFT code, 4 runs (11 to 13 atoms): 339 to 796 s each on 8 vCPUs (AMD EPYC).", "r²SCAN+rVV10 relaxation of whole layers from a shifted start, with no symmetry, in the DFT code, 8 runs (11 to 13 atoms): 184 to 880 s each on 8 vCPUs (AMD EPYC).", "PBEsol relaxation of a bulk metal in the DFT code, 2 runs (1 atoms): 8 to 11 s each on 8 vCPUs (AMD EPYC).", "PBEsol relaxation of a clean slab (10 atoms): 10 s on 16 vCPUs (AMD EPYC).", "PBEsol relaxation of whole layers, with the search for lower states, in the DFT code, 4 runs (11 to 13 atoms): 120 to 294 s each on 8 vCPUs (AMD EPYC).", "PBEsol relaxation of whole layers from a shifted start, with no symmetry, in the DFT code, 4 runs (11 to 13 atoms): 85 to 244 s each on 8 vCPUs (AMD EPYC).", "rev-vdW-DF2 relaxation of a bulk metal in the DFT code, 2 runs (1 atoms): 9 to 11 s each on 8 vCPUs (AMD EPYC).", "rev-vdW-DF2 relaxation of a clean slab (10 atoms): 12 s on 16 vCPUs (AMD EPYC).", "rev-vdW-DF2 relaxation of whole layers, with the search for lower states, in the DFT code, 4 runs (11 to 13 atoms): 168 to 322 s each on 8 vCPUs (AMD EPYC).", "rev-vdW-DF2 relaxation of whole layers from a shifted start, with no symmetry, in the DFT code, 4 runs (11 to 13 atoms): 99 to 541 s each on 8 vCPUs (AMD EPYC).", "RPBE relaxation of a bulk metal in the DFT code, 2 runs (1 atoms): 8 to 10 s each on 8 vCPUs (AMD EPYC).", "RPBE relaxation of a clean slab (10 atoms): 11 s on 16 vCPUs (AMD EPYC).", "RPBE relaxation of whole layers, with the search for lower states, in the DFT code, 4 runs (11 to 13 atoms): 135 to 287 s each on 8 vCPUs (AMD EPYC).", "RPBE relaxation of whole layers from a shifted start, with no symmetry, in the DFT code, 4 runs (11 to 13 atoms): 98 to 347 s each on 8 vCPUs (AMD EPYC).", "r²SCAN+rVV10 single point of a clean slab, with the search for lower states, in the DFT code (10 atoms): 108 s on 16 vCPUs (AMD EPYC).", "r²SCAN+rVV10 states of a free atom in the DFT code (1 atoms): 68 s on 8 vCPUs (AMD EPYC).", "PBEsol single point of a clean slab, with the search for lower states, in the DFT code (10 atoms): 41 s on 16 vCPUs (AMD EPYC).", "PBEsol states of a free atom in the DFT code (1 atoms): 22 s on 8 vCPUs (AMD EPYC).", "rev-vdW-DF2 single point of a clean slab, with the search for lower states, in the DFT code (10 atoms): 47 s on 16 vCPUs (AMD EPYC).", "rev-vdW-DF2 states of a free atom in the DFT code (1 atoms): 48 s on 8 vCPUs (AMD EPYC).", "RPBE single point of a clean slab, with the search for lower states, in the DFT code (10 atoms): 49 s on 16 vCPUs (AMD EPYC).", "RPBE states of a free atom in the DFT code (1 atoms): 31 s on 8 vCPUs (AMD EPYC)."]}